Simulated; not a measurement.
{"formula": "Y3BiO3", "space_group": "C2/m", "property": "elastic stiffness", "method": {"name": "r²SCAN, from the stresses under strains of about 1% with the atoms relaxed, at 0 K", "program": "dft", "known_error": "In our tests of r²SCAN on semiconductors and insulators without moments, the bulk modulus was typically 6% from the measured one (167 crystals), and the shear modulus 4%, mostly too high (57)."}, "notes": ["The constants are the independent ones, in Voigt's notation, with x along a and y in the plane of a and b.", "The first three moduli are a polycrystal's, as Hill's means of Reuss's and Voigt's bounds, and they give the sound speeds and the Debye temperature. The hydrostatic bulk modulus is a single crystal's, in the limit of zero pressure. The minimum conductivity is Cahill's estimate of what vibrations alone would carry in the same solid fully disordered, at high temperature, and isn't the crystal's.", "An elastically stable crystal can still have unstable vibrations.", "The values leave out spin–orbit coupling."], "caution": "The crystal's structure or ground state is in some doubt; see the notes after the results.", "structure": {"cell": {"a": 13.114, "b": 3.897, "c": 11.737, "beta": 118.43}, "sites": [["Y", "4i", 0.1221, 0, 0.4403], ["Y", "4i", 0.1291, 0, 0.9038], ["Y", "4i", 0.3459, 0, 0.795], ["Bi", "4i", 0.3815, 0, 0.3197], ["O", "4i", 0.0623, 0, 0.1911], ["O", "4i", 0.3108, 0, 0.5922], ["O", "4i", 0.3374, 0, 0.9857]], "relaxed_in": "r²SCAN", "starting_structure": "a guess, made by putting other elements into another crystal's structure, and relaxing or resizing it with learned potentials"}, "values": {"bulk_modulus_GPa": 103, "shear_modulus_GPa": 47.4, "young_modulus_GPa": 123, "poisson_ratio": 0.3, "elastically_stable": true, "elastic_constants_GPa": {"C11": 159, "C12": 77.9, "C13": 62.1, "C22": 199, "C23": 79.8, "C33": 147, "C44": 45.5, "C55": 48.7, "C66": 51.2, "C15": 8.8, "C25": 5.0, "C35": -10.5, "C46": 1.8}, "density_g_per_cm3": 6.59, "hydrostatic_bulk_modulus_GPa": 102, "bulk_modulus_bounds_GPa": [102, 105], "shear_modulus_bounds_GPa": [46.7, 48.1], "universal_anisotropy_index": 0.18, "bulk_over_shear_modulus": 2.18, "young_moduli_along_x_y_z_GPa": [118, 140, 104], "linear_compressibilities_along_x_y_z_per_TPa": [3.74, 1.87, 4.2], "longitudinal_sound_speed_km_per_s": 5.03, "transverse_sound_speed_km_per_s": 2.68, "mean_sound_speed_km_per_s": 2.99, "debye_temperature_K": 335, "minimum_lattice_thermal_conductivity_W_per_m_K": 0.82}, "ground_state": {"method": "r²SCAN", "program": "dft", "energy_above_hull_meV_per_atom": 36, "magnetic_order": "none"}, "notes_on_the_results": {"notes": ["The remaining notes are on the crystal's structure and ground state.", "In r²SCAN, a gap as narrow as this crystal's is often half the real one, or less."]}, "run_times": {"this_property": ["r²SCAN relaxation in a fixed cell for the elastic constants, 9 runs (14 atoms, 225 k-points): from 17 s (3 steps) to 53 s (4 steps) on 16 vCPUs, summing to 4.7 min."]}}